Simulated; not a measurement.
{"material": "F-43m GaP(100) on P4/nmm SmSF(001)", "family": "junctions of semiconductors and insulators", "design": {"substrate": "SmSF", "film": "GaP", "fit": 1}, "method": "One abrupt interface between two stoichiometric slabs in vacuum, at 0 K, with the film strained to the substrate. Indices are on the axes of each space group's standard setting. Each crystal was relaxed beforehand in r²SCAN+rVV10 in VASP. The learned potential PET-MAD ranked its faces and endings, and with D3 chose the arrangement, and but for magnetic metals and some other magnets set the film's thinning and inner displacements and each slab's far face, which DFT holds as they are. r²SCAN+rVV10 in our DFT code (PAW, 480 eV, dipole correction) relaxed up to 6 Å on each side of the interface, and the same atoms of each slab alone, for up to three pairs of endings. The values are those of the pair with the highest work of separation less the cost of its two cuts, which is the potential's less what the bare slabs gain in DFT. Band edges are those of the unstrained bulk crystals in HSE06, plus any spin–orbit shift from r²SCAN in VASP, lined up by the atoms' potentials in each slab's middle, and followed to the interface along any field there.", "check_against_measurements": {"summary": "The valence offsets were compared with published measurements on 103 pairs, whatever face was measured, and the conduction offsets on 40, many of them derived from measured gaps. They were 0.91 and 0.93 eV off (root mean square). Half of the valence offsets were within 0.38 eV, but 19 missed by over 1 eV, and the worst by 3.9 eV. Sorted afterwards, those with a face that is said to be made neutral by a partly filled plane, or with a warning of a field, did no better than predicting no change, and those with a gap of over 6 eV were about 1.2 eV off. The work and the dipole are unchecked. About a fifth of the library was added after this comparison: most of its magnets, ordered alloys and semimetals, every crystal of over 24 atoms, and those with Pr, Nd or a noble gas.", "properties": {"valence offset": {"bar": "missed, with a mean error in a change of 0.92 eV, against a bar of 0.35 and 1.76 for predicting no change", "least_change_taken_as_resolved": "0.95 eV"}, "conduction offset": {"bar": "missed, with a mean error in a change of 0.70 eV, against a bar of 0.35 and 1.42 for predicting no change", "least_change_taken_as_resolved": "0.95 eV"}}}, "known_limit": "Where our DFT code holds a lanthanide's 4f shell in the core, it uses pslibrary's PAW files with an added f projector. That projector was set by agreement with VASP, so a repeat in VASP isn't wholly independent. Our DFT code often warns that a k-mesh, which is shifted off Γ, lacks the crystal's symmetry. For 107 bulk crystals with that warning, the HSE06 gaps were within 0.1 eV of VASP's. Its effect on the slabs is untested.", "warnings": ["The 4f electrons of Sm are held in the core, as for a trivalent atom, by pslibrary's PAW files with an added f projector that was set by agreement with VASP.", "Nothing tests how far the two crystals would react in time, or whether this interface could be grown. Other faces, endings or oxygen contents can give very different values."], "caution": "Some of these results are doubtful; see the notes after them.", "substrate": {"formula": "SmSF", "space_group": "P4/nmm", "lattice_lengths_A": [3.866, 3.866, 6.854], "face": "(001)", "cells_in_the_ending": 1, "outer_planes_before_relaxing": "S, Sm at 0.9 Å, F₂ at 2.4 Å", "on_the_relaxed_bare_face": "each element's outermost atom lies at a depth of 0.0 Å for S, 0.9 Å for Sm and 2.5 Å for F", "hse06_gap_eV": 2.04, "r2scan_rvv10_gap_without_spin_orbit_coupling_eV": 1.6, "spin_orbit_coupling_included": true, "bare_ionisation_energy_eV": 7.14, "bare_electron_affinity_eV": 5.1}, "film": {"formula": "GaP", "space_group": "F-43m", "lattice_lengths_A": [5.434, 5.434, 5.434], "face": "(100)", "cells_in_the_ending": 2, "outer_planes_before_relaxing": "Ga, P₂ at 1.4 Å, Ga₂ at 2.7 Å", "on_the_relaxed_bare_face": "each element's outermost atom lies at a depth of 0.0 Å for Ga and 0.2 Å for P", "note": "The lattice lengths are the unstrained crystal's, and the bare levels the strained film's.", "hse06_gap_eV": 2.21, "r2scan_rvv10_gap_without_spin_orbit_coupling_eV": 1.79, "spin_orbit_coupling_included": true, "bare_ionisation_energy_eV": 5.33, "bare_electron_affinity_eV": 3.12}, "fit": "2 cells of GaP(100) on 2 of SmSF(001), with [001] along [110], in 29.9 Å² and 64 atoms; the film is strained by +0.6% and +0.6% in the plane and −0.6% along its normal", "values": {"valence_offset_eV": 1.86, "conduction_offset_eV": 2.04, "work_of_separation_J_per_m2": 1.05, "shortest_distance_across_A": 2.57, "interface_dipole_eV": 0.05, "alignment": "staggered (type II), with the lower conduction edge in SmSF and the higher valence edge in GaP"}, "standard_errors": {"valence_offset_eV": 0.2, "conduction_offset_eV": 0.2, "interface_dipole_eV": 0.2}, "definitions": {"valence_offset_eV": "The film's valence edge less the substrate's.", "conduction_offset_eV": "The film's conduction edge less the substrate's.", "work_of_separation_J_per_m2": "The energy to part the interface into two relaxed slabs, with the film still strained.", "shortest_distance_across_A": "The shortest distance between an atom of the substrate and one of the film.", "interface_dipole_eV": "How far joining raises the film's levels against the substrate's, from where a common vacuum level puts them.", "standard_errors": "Rough allowances for tied endings, a field in a slab, charge in r²SCAN's bands or a semimetal's gap on the k-mesh. They aren't statistical, and leave out the method's own error."}, "search": ["the learned potential PET-MAD, with D3's dispersion, relaxed 32 placings of 2 pairs of endings, and has a work of separation of 1.08 J/m² for this one", "SmSF ends, before relaxing and in one cell of its face, in S, Sm at 0.9 Å, F₂ at 2.4 Å", "GaP(100) is made neutral by a partly filled outer plane, and ends, before relaxing and in 2 cells of its face, in Ga, P₂ at 1.4 Å, Ga₂ at 2.7 Å", "the potential has no spin, and was given Y in place of Sm"], "other_endings": ["in the same DFT with GaP ending in P, Ga₂ at 1.4 Å, P₂ at 2.7 Å, which ranks 1.02 J/m² behind: valence offset +0.18 eV, conduction offset +0.35 eV, dipole −0.25 eV and work of separation 0.40 J/m², with a bare ionisation energy of 6.71 eV for GaP and P–Sm nearest across (its joined cell's furthest atom, of P, moved 0.79 Å; less sure, for states deep in a bare slab's gap)"], "bonding": "shortest distance across 2.57 Å (Ga–S, the film's atom first); contacts within 1.17 times their covalent radii and 0.7 Å of both atoms' shortest: Ga–S 6.7 per nm² at 2.57 Å, P–Sm 6.7 per nm² at 3.12–3.13 Å", "structure": {"cell_A": [[3.866, 3.866, 0.0], [-3.866, 3.866, 0.0], [0.0, 0.0, 50.4]], "symbols": "S Sm F F Sm S S Sm F F Sm S S Sm F F Sm S S Sm F F Sm S S Sm F F Sm S S Sm F F Sm S Ga P P Ga Ga P P Ga Ga P P Ga Ga P P Ga Ga P P Ga Ga P P Ga Ga P P Ga", "substrate_atoms": 36, "positions_from_the_learned_potential_A": [[-1.93, 3.87, 6.68], [0.01, 1.93, 7.61], [-3.86, 3.87, 9.11], [-1.93, 5.8, 9.11], [-1.94, 3.87, 10.64], [-0.0, 1.93, 11.44], [-1.93, 3.87, 13.46], [-0.0, 1.93, 14.32], [0.0, 0.0, 15.88], [1.93, 1.93, 15.88], [-1.93, 3.87, 17.44], [-0.0, 1.93, 18.29], [-1.93, 3.87, 20.31], [-0.01, 1.93, 21.1], [0.0, 7.73, 22.65], [-1.93, 5.8, 22.71], [-1.93, 3.88, 24.15], [-0.12, 1.93, 25.0], [1.94, 3.87, 6.68], [0.01, 5.8, 7.61], [0.01, 3.87, 9.11], [-1.93, 1.93, 9.11], [1.93, 3.87, 10.64], [-0.0, 5.8, 11.44], [1.93, 3.87, 13.46], [-0.0, 5.8, 14.32], [-0.0, 3.87, 15.88], [1.93, 5.8, 15.88], [1.93, 3.87, 17.44], [-0.0, 5.8, 18.29], [1.93, 3.87, 20.31], [0.01, 5.8, 21.1], [0.0, 3.86, 22.65], [-1.93, 1.94, 22.6], [1.93, 3.84, 24.17], [0.12, 5.79, 25.0], [-0.01, 3.87, 43.72], [-2.18, 3.87, 43.59], [2.17, 3.87, 43.59], [1.93, 1.94, 42.15], [-1.94, 1.94, 42.15], [-0.0, 1.94, 40.77], [-0.01, 5.8, 40.77], [-0.0, 3.87, 39.43], [3.86, 3.87, 39.43], [-1.94, 3.86, 38.08], [1.93, 3.86, 38.08], [1.93, 1.93, 36.73], [1.93, 5.8, 36.73], [-0.0, 1.93, 35.38], [-0.0, 5.8, 35.38], [-0.0, 3.86, 34.03], [3.86, 3.86, 34.03], [-1.94, 3.86, 32.68], [1.93, 3.86, 32.68], [1.93, 1.93, 31.31], [1.93, 5.8, 31.34], [-0.02, 1.93, 29.98], [0.02, 5.8, 29.99], [-0.01, 3.86, 28.62], [3.86, 3.86, 28.62], [-1.94, 4.12, 27.25], [1.93, 3.62, 27.25], [1.93, 5.8, 26.77]], "relaxed_positions_A": [[-1.93, 3.87, 6.68], [0.01, 1.93, 7.61], [-3.86, 3.87, 9.11], [-1.93, 5.8, 9.11], [-1.94, 3.87, 10.64], [0.0, 1.93, 11.44], [-1.93, 3.87, 13.46], [0.0, 1.93, 14.32], [0.0, 0.0, 15.88], [1.93, 1.93, 15.88], [-1.93, 3.87, 17.44], [0.0, 1.93, 18.29], [-1.93, 3.87, 20.31], [-0.01, 1.93, 21.17], [-0.0, 7.73, 22.72], [-1.93, 5.8, 22.75], [-1.93, 3.89, 24.27], [-0.09, 1.93, 25.14], [1.94, 3.87, 6.68], [0.01, 5.8, 7.61], [0.01, 3.87, 9.11], [-1.93, 1.93, 9.11], [1.93, 3.87, 10.64], [0.0, 5.8, 11.44], [1.93, 3.87, 13.46], [0.0, 5.8, 14.32], [0.0, 3.87, 15.88], [1.93, 5.8, 15.88], [1.93, 3.87, 17.44], [0.0, 5.8, 18.29], [1.93, 3.87, 20.31], [0.01, 5.8, 21.17], [-0.0, 3.87, 22.72], [-1.93, 1.93, 22.68], [1.93, 3.84, 24.26], [0.09, 5.8, 25.14], [-0.0, 3.87, 43.87], [-2.18, 3.87, 43.74], [2.17, 3.87, 43.74], [1.93, 1.94, 42.3], [-1.93, 1.94, 42.3], [-0.0, 1.94, 40.92], [-0.0, 5.8, 40.92], [-0.0, 3.87, 39.58], [3.86, 3.87, 39.58], [-1.93, 3.87, 38.23], [1.93, 3.87, 38.23], [1.93, 1.93, 36.88], [1.93, 5.8, 36.88], [-0.0, 1.93, 35.53], [-0.0, 5.8, 35.53], [-0.0, 3.87, 34.18], [3.86, 3.87, 34.18], [-1.93, 3.87, 32.83], [1.93, 3.87, 32.83], [1.93, 1.93, 31.47], [1.93, 5.8, 31.49], [-0.02, 1.93, 30.13], [0.01, 5.8, 30.13], [0.0, 3.87, 28.76], [3.87, 3.87, 28.76], [-1.93, 4.11, 27.38], [1.93, 3.62, 27.38], [1.93, 5.8, 26.93]], "largest_force_eV_per_A": 0.065}, "notes_on_the_results": {"warnings": ["GaP's bare levels, and so the dipole, are those of its partly filled plane, and may be far from a real surface's. So may the line-up, where the crystals hardly bond.", "In r²SCAN's narrower gaps the two crystals' bands overlap, so charge that passes between them may make the offsets too small."]}, "run_times": ["structure search with the learned potential PET-MAD and D3 (64 atoms): 164 s on 16 vCPUs (AMD EPYC).", "r²SCAN+rVV10 potentials and edges of a bulk crystal in our DFT code, 2 runs (2 to 6 atoms): 3 to 4 s each on 16 vCPUs (AMD EPYC).", "HSE06 band edges of a bulk crystal in our DFT code (6 atoms): 72 s on 16 vCPUs (Intel Xeon).", "HSE06 band edges of a bulk crystal in our DFT code (2 atoms): 8 s on 16 vCPUs (Intel Xeon).", "r²SCAN+rVV10 relaxation of a slab in our DFT code, 5 runs (28 to 64 atoms): 48 to 347 s each on 16 vCPUs (Intel Xeon).", "r²SCAN+rVV10 single point of a slab in our DFT code, 5 runs (28 to 64 atoms): 16 to 75 s each on 16 vCPUs (Intel Xeon)."]}